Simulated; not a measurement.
{"material": "Pbca HfO₂(011) on Ibam SiSe₂(100)", "family": "junctions of semiconductors and insulators", "design": {"substrate": "SiSe2", "film": "HfO2 Pbca", "fit": 1}, "method": "One abrupt interface between two stoichiometric slabs in vacuum, at 0 K, with the film strained to the substrate. Indices are on the axes of each space group's standard setting. Each crystal was relaxed beforehand in r²SCAN+rVV10 in VASP. The learned potential PET-MAD ranked its faces and endings, and with D3 chose the arrangement, and but for magnetic metals and some other magnets set the film's thinning and inner displacements and each slab's far face, which DFT holds as they are. r²SCAN+rVV10 in our DFT code (PAW, 480 eV, dipole correction) relaxed up to 6 Å on each side of the interface, and the same atoms of each slab alone, for up to three pairs of endings. The values are those of the pair with the highest work of separation less the cost of its two cuts, which is the potential's less what the bare slabs gain in DFT. Band edges are those of the unstrained bulk crystals in HSE06, plus any spin–orbit shift from r²SCAN in VASP, lined up by the atoms' potentials in each slab's middle, and followed to the interface along any field there.", "check_against_measurements": {"summary": "The valence offsets were compared with published measurements on 103 pairs, whatever face was measured, and the conduction offsets on 40, many of them derived from measured gaps. They were 0.91 and 0.93 eV off (root mean square). Half of the valence offsets were within 0.38 eV, but 19 missed by over 1 eV, and the worst by 3.9 eV. Sorted afterwards, those with a face that is said to be made neutral by a partly filled plane, or with a warning of a field, did no better than predicting no change, and those with a gap of over 6 eV were about 1.2 eV off. The work and the dipole are unchecked. About a fifth of the library was added after this comparison: most of its magnets, ordered alloys and semimetals, every crystal of over 24 atoms, and those with Pr, Nd or a noble gas.", "properties": {"valence offset": {"bar": "missed, with a mean error in a change of 0.92 eV, against a bar of 0.35 and 1.76 for predicting no change", "least_change_taken_as_resolved": "0.95 eV"}, "conduction offset": {"bar": "missed, with a mean error in a change of 0.70 eV, against a bar of 0.35 and 1.42 for predicting no change", "least_change_taken_as_resolved": "0.95 eV"}}}, "known_limit": "Our DFT code often warns that a k-mesh, which is shifted off Γ, lacks the crystal's symmetry. For 107 bulk crystals with that warning, the HSE06 gaps were within 0.1 eV of VASP's. Its effect on the slabs is untested.", "warnings": ["Nothing tests how far the two crystals would react in time, or whether this interface could be grown. Other faces, endings or oxygen contents can give very different values."], "substrate": {"formula": "SiSe2", "space_group": "Ibam", "lattice_lengths_A": [6.008, 9.642, 5.851], "face": "(100)", "cells_in_the_ending": 1, "outer_planes_before_relaxing": "Se₂, Si₂ at 1.3 Å, Se₂ at 2.6 Å", "on_the_relaxed_bare_face": "each element's outermost atom lies at a depth of 0.0 Å for Se and 1.3 Å for Si", "hse06_gap_eV": 2.66, "r2scan_rvv10_gap_without_spin_orbit_coupling_eV": 2.04, "spin_orbit_coupling_included": true, "bare_ionisation_energy_eV": 6.21, "bare_electron_affinity_eV": 3.55}, "film": {"formula": "HfO2", "space_group": "Pbca", "lattice_lengths_A": [5.037, 9.968, 5.214], "face": "(011)", "cells_in_the_ending": 1, "outer_planes_before_relaxing": "HfO, HfO₂ at 0.4 Å, O₃ at 0.8 Å, HfO at 1.2 Å", "on_the_relaxed_bare_face": "each element's outermost atom lies at a depth of 0.0 Å for O and 0.7 Å for Hf", "note": "The lattice lengths are the unstrained crystal's, and the bare levels the strained film's.", "hse06_gap_eV": 6.01, "r2scan_rvv10_gap_without_spin_orbit_coupling_eV": 4.88, "spin_orbit_coupling_included": true, "bare_ionisation_energy_eV": 7.61, "bare_electron_affinity_eV": 1.6}, "fit": "2 cells of HfO₂(011) on 2 of SiSe₂(100), with [100] along [010], in 112.8 Å² and 264 atoms; the film is strained by +4.0% and −4.3% in the plane and +0.0% along its normal", "values": {"valence_offset_eV": -1.05, "conduction_offset_eV": 2.3, "work_of_separation_J_per_m2": 0.29, "shortest_distance_across_A": 2.76, "interface_dipole_eV": 0.35, "alignment": "straddling (type I), with the lower conduction edge in SiSe₂ and the higher valence edge in SiSe₂"}, "standard_errors": {}, "definitions": {"valence_offset_eV": "The film's valence edge less the substrate's.", "conduction_offset_eV": "The film's conduction edge less the substrate's.", "work_of_separation_J_per_m2": "The energy to part the interface into two relaxed slabs, with the film still strained.", "shortest_distance_across_A": "The shortest distance between an atom of the substrate and one of the film.", "interface_dipole_eV": "How far joining raises the film's levels against the substrate's, from where a common vacuum level puts them."}, "search": ["the learned potential PET-MAD, with D3's dispersion, relaxed 32 placings, and has a work of separation of 0.34 J/m² for this one", "SiSe₂ ends, before relaxing and in one cell of its face, in Se₂, Si₂ at 1.3 Å, Se₂ at 2.6 Å", "HfO₂ ends, before relaxing and in one cell of its face, in HfO, HfO₂ at 0.4 Å, O₃ at 0.8 Å, HfO at 1.2 Å"], "other_endings": [], "bonding": "shortest distance across 2.76 Å (O–Se, the film's atom first); contacts within 1.17 times their covalent radii and 0.7 Å of both atoms' shortest: Hf–Se 1.8 per nm² at 2.95–3.01 Å", "structure": {"cell_A": [[0.0, 9.642, 0.0], [-11.702, 0.0, 0.0], [0.0, 0.0, 51.2]], "symbols": "Se Se Si Si Se Se Se Se Si Si Se Se Se Se Si Si Se Se Se Se Si Si Se Se Se Se Si Si Se Se Se Se Si Si Se Se Se Se Si Si Se Se Se Se Si Si Se Se Se Se Si Si Se Se Se Se Si Si Se Se Se Se Si Si Se Se Se Se Si Si Se Se Hf O Hf O O O O O O Hf O Hf Hf O Hf O O O O O O Hf O Hf Hf O Hf O O O O O O Hf O Hf Hf O Hf O O O O O O Hf O Hf Hf O Hf O O O O O O Hf O Hf Hf O Hf O O O O O O Hf O Hf Hf O Hf O O O O O O Hf O Hf Hf O Hf O O O O O O Hf O Hf Hf O Hf O O O O O O Hf O Hf Hf O Hf O O O O O O Hf O Hf Hf O Hf O O O O O O Hf O Hf Hf O Hf O O O O O O Hf O Hf Hf O Hf O O O O O O Hf O Hf Hf O Hf O O O O O O Hf O Hf Hf O Hf O O O O O O Hf O Hf Hf O Hf O O O O O O Hf O Hf", "substrate_atoms": 72, "positions_from_the_learned_potential_A": [[-11.69, 3.61, 6.74], [-2.92, 6.03, 6.76], [-1.45, 4.81, 8.01], [-4.38, 4.81, 8.02], [-11.69, 6.03, 9.27], [-2.91, 3.58, 9.26], [-2.93, 8.45, 9.81], [-0.0, 1.19, 9.81], [-4.39, 0.0, 11.09], [-1.46, 9.64, 11.09], [-2.93, 1.2, 12.37], [-5.85, 8.45, 12.37], [-5.85, 3.62, 12.81], [-2.93, 6.02, 12.81], [-1.46, 4.82, 14.09], [-4.39, 4.82, 14.09], [-5.85, 6.02, 15.37], [-2.93, 3.62, 15.37], [-2.93, 8.45, 15.81], [-5.85, 1.2, 15.81], [-4.39, 0.0, 17.1], [-1.46, 0.0, 17.1], [-2.93, 1.2, 18.38], [-5.85, 8.45, 18.38], [-5.85, 3.62, 18.82], [-2.93, 6.02, 18.82], [-1.46, 4.82, 20.09], [-4.38, 4.82, 20.08], [-5.85, 6.0, 21.38], [-2.92, 3.64, 21.37], [-2.99, 8.65, 21.73], [-6.14, 1.1, 22.08], [-4.45, 0.03, 23.15], [-1.45, 0.09, 23.04], [-2.95, 1.47, 24.15], [-5.62, 8.21, 24.49], [-5.84, 3.61, 6.74], [-8.77, 6.03, 6.76], [-7.3, 4.81, 8.01], [-10.23, 4.81, 8.02], [-5.84, 6.03, 9.27], [-8.76, 3.58, 9.26], [-8.78, 8.45, 9.81], [-5.85, 1.19, 9.81], [-10.24, 0.0, 11.09], [-7.31, 9.64, 11.09], [-8.78, 1.2, 12.37], [0.0, 8.45, 12.37], [0.0, 3.62, 12.81], [-8.78, 6.02, 12.81], [-7.31, 4.82, 14.09], [-10.24, 4.82, 14.09], [0.0, 6.02, 15.37], [-8.78, 3.62, 15.37], [-8.78, 8.45, 15.81], [0.0, 1.2, 15.81], [-10.24, 0.0, 17.1], [-7.31, 0.0, 17.1], [-8.78, 1.2, 18.38], [0.0, 8.45, 18.38], [0.0, 3.62, 18.82], [-8.78, 6.02, 18.82], [-7.32, 4.82, 20.09], [-10.24, 4.82, 20.09], [-0.01, 6.0, 21.39], [-8.78, 3.64, 21.39], [-8.81, 8.0, 22.23], [-11.46, 1.13, 21.93], [-10.31, 9.35, 23.32], [-7.32, 9.29, 23.4], [-8.81, 0.75, 24.77], [-0.3, 8.41, 24.48], [-8.57, 2.38, 43.65], [-7.22, 8.4, 44.46], [-2.77, 9.23, 43.77], [-1.09, 0.49, 44.32], [-4.5, 0.72, 43.67], [-4.46, 3.16, 43.55], [-9.96, 0.83, 43.37], [-10.43, 3.22, 43.53], [-2.04, 2.67, 43.12], [-0.16, 1.81, 43.1], [-7.24, 1.19, 42.76], [-6.04, 9.14, 43.02], [-3.96, 1.94, 42.03], [-2.69, 0.22, 41.92], [-10.03, 9.2, 41.75], [-8.15, 8.29, 41.96], [-11.69, 7.93, 41.31], [-0.06, 0.72, 41.32], [-5.6, 7.96, 41.25], [-5.42, 0.72, 41.05], [-9.23, 1.26, 40.78], [-7.23, 1.85, 40.75], [-2.73, 2.52, 40.46], [-1.55, 9.07, 40.41], [-10.94, 1.92, 39.69], [-9.85, 8.54, 39.69], [-5.26, 9.09, 39.38], [-3.28, 0.01, 39.26], [-7.07, 0.65, 39.06], [-7.1, 3.08, 38.96], [-0.83, 0.67, 38.86], [-0.86, 3.07, 38.76], [-4.66, 2.4, 38.54], [-2.66, 1.85, 38.45], [-9.74, 1.33, 38.16], [-8.66, 9.13, 38.14], [-6.38, 1.86, 37.38], [-5.3, 0.02, 37.35], [-0.68, 9.13, 37.06], [-10.38, 8.58, 36.97], [-2.48, 7.91, 36.75], [-2.5, 0.67, 36.65], [-7.94, 7.91, 36.55], [-7.97, 0.69, 36.45], [-0.06, 1.34, 36.23], [-9.77, 1.9, 36.14], [-5.16, 2.44, 35.85], [-4.06, 9.08, 35.83], [-1.79, 1.9, 35.06], [-0.7, 8.55, 35.04], [-7.78, 9.09, 34.75], [-5.79, 9.64, 34.66], [-9.59, 0.65, 34.44], [-9.62, 3.08, 34.34], [-3.35, 0.67, 34.24], [-3.38, 3.07, 34.14], [-7.17, 2.4, 33.92], [-5.18, 1.85, 33.83], [-0.55, 1.33, 33.54], [-11.17, 9.13, 33.52], [-8.9, 1.86, 32.75], [-7.81, 0.02, 32.73], [-3.19, 9.13, 32.43], [-1.2, 8.58, 32.35], [-4.99, 7.91, 32.13], [-5.02, 0.67, 32.03], [-10.45, 7.91, 31.93], [-10.5, 0.7, 31.83], [-2.57, 1.33, 31.63], [-0.6, 1.9, 31.51], [-7.7, 2.46, 31.22], [-6.61, 9.06, 31.2], [-4.29, 1.91, 30.47], [-3.14, 8.48, 30.43], [-10.32, 9.14, 30.12], [-8.34, 0.11, 30.14], [-0.42, 0.64, 29.83], [-0.27, 3.03, 29.65], [-5.8, 0.62, 29.59], [-5.86, 3.05, 29.57], [-9.42, 2.69, 28.93], [-7.52, 1.79, 29.16], [-3.14, 1.15, 28.96], [-1.9, 9.07, 28.85], [-11.52, 1.85, 27.9], [-10.32, 0.14, 28.1], [-5.71, 9.18, 27.78], [-3.81, 8.35, 27.72], [-7.16, 7.76, 27.33], [-7.59, 0.5, 27.6], [-1.39, 7.83, 27.36], [-1.34, 0.63, 27.23], [-4.87, 1.0, 26.7], [-3.08, 1.78, 27.07], [-10.38, 2.63, 26.43], [-9.0, 8.63, 27.15], [-8.57, 7.2, 43.65], [-7.22, 3.57, 44.46], [-2.77, 4.41, 43.77], [-1.09, 5.31, 44.32], [-4.5, 5.54, 43.67], [-4.46, 7.98, 43.55], [-9.96, 5.65, 43.37], [-10.43, 8.04, 43.53], [-2.04, 7.49, 43.12], [-0.16, 6.63, 43.1], [-7.24, 6.01, 42.76], [-6.04, 4.32, 43.02], [-3.96, 6.76, 42.03], [-2.69, 5.04, 41.92], [-10.03, 4.38, 41.75], [-8.15, 3.47, 41.96], [-11.69, 3.11, 41.31], [-0.06, 5.54, 41.32], [-5.6, 3.14, 41.25], [-5.42, 5.54, 41.05], [-9.23, 6.08, 40.78], [-7.23, 6.67, 40.75], [-2.73, 7.34, 40.46], [-1.55, 4.25, 40.41], [-10.94, 6.74, 39.69], [-9.85, 3.72, 39.69], [-5.26, 4.27, 39.38], [-3.28, 4.84, 39.26], [-7.07, 5.48, 39.06], [-7.1, 7.9, 38.96], [-0.83, 5.49, 38.86], [-0.86, 7.89, 38.76], [-4.66, 7.22, 38.54], [-2.66, 6.68, 38.45], [-9.74, 6.15, 38.16], [-8.66, 4.31, 38.14], [-6.38, 6.68, 37.38], [-5.3, 4.84, 37.35], [-0.68, 4.31, 37.06], [-10.38, 3.76, 36.97], [-2.48, 3.09, 36.75], [-2.5, 5.49, 36.65], [-7.94, 3.09, 36.55], [-7.97, 5.51, 36.45], [-0.06, 6.16, 36.23], [-9.77, 6.72, 36.14], [-5.16, 7.26, 35.85], [-4.06, 4.26, 35.83], [-1.79, 6.72, 35.06], [-0.7, 3.73, 35.04], [-7.78, 4.27, 34.75], [-5.79, 4.82, 34.66], [-9.59, 5.48, 34.44], [-9.62, 7.9, 34.34], [-3.35, 5.49, 34.24], [-3.38, 7.89, 34.14], [-7.17, 7.22, 33.92], [-5.18, 6.68, 33.83], [-0.55, 6.15, 33.54], [-11.17, 4.31, 33.52], [-8.9, 6.68, 32.75], [-7.81, 4.84, 32.73], [-3.19, 4.31, 32.43], [-1.2, 3.76, 32.35], [-4.99, 3.09, 32.13], [-5.02, 5.49, 32.03], [-10.45, 3.09, 31.93], [-10.5, 5.53, 31.83], [-2.58, 6.16, 31.63], [-0.6, 6.73, 31.51], [-7.7, 7.26, 31.2], [-6.61, 4.25, 31.19], [-4.31, 6.74, 30.48], [-3.13, 3.66, 30.43], [-10.33, 4.32, 30.15], [-8.33, 4.91, 30.1], [-0.44, 5.45, 29.84], [-0.27, 7.85, 29.66], [-5.81, 5.45, 29.56], [-5.88, 7.87, 29.56], [-9.42, 7.53, 28.93], [-7.56, 6.62, 29.11], [-3.17, 5.97, 28.96], [-1.91, 4.23, 28.85], [-11.51, 6.66, 27.92], [-10.32, 4.98, 28.15], [-5.7, 4.35, 27.78], [-3.8, 3.52, 27.76], [-7.15, 2.94, 27.36], [-7.59, 5.33, 27.51], [-1.39, 3.01, 27.35], [-1.35, 5.45, 27.22], [-4.78, 5.69, 26.57], [-3.08, 6.58, 27.11], [-10.33, 7.33, 26.44], [-9.0, 3.79, 27.25]], "relaxed_positions_A": [[-11.69, 3.61, 6.74], [-2.92, 6.03, 6.76], [-1.45, 4.81, 8.01], [-4.38, 4.81, 8.02], [-11.69, 6.03, 9.27], [-2.91, 3.58, 9.26], [-2.93, 8.45, 9.81], [-0.0, 1.19, 9.81], [-4.39, 0.0, 11.09], [-1.46, 9.64, 11.09], [-2.93, 1.2, 12.37], [-5.85, 8.45, 12.37], [-5.85, 3.62, 12.81], [-2.93, 6.02, 12.81], [-1.46, 4.82, 14.09], [-4.39, 4.82, 14.09], [-5.85, 6.02, 15.37], [-2.93, 3.62, 15.37], [-2.93, 8.45, 15.81], [-5.85, 1.2, 15.81], [-4.39, 0.0, 17.1], [-1.46, 0.0, 17.1], [-2.93, 1.2, 18.38], [-5.85, 8.45, 18.38], [-5.85, 3.62, 18.82], [-2.93, 6.02, 18.82], [-1.46, 4.82, 20.09], [-4.39, 4.82, 20.09], [-5.85, 6.0, 21.39], [-2.92, 3.63, 21.37], [-2.98, 8.61, 21.75], [-6.13, 1.09, 22.06], [-4.46, 0.01, 23.15], [-1.45, 0.07, 23.06], [-2.96, 1.44, 24.15], [-5.64, 8.19, 24.45], [-5.84, 3.61, 6.74], [-8.77, 6.03, 6.76], [-7.3, 4.81, 8.01], [-10.23, 4.81, 8.02], [-5.84, 6.03, 9.27], [-8.76, 3.58, 9.26], [-8.78, 8.45, 9.81], [-5.85, 1.19, 9.81], [-10.24, 0.0, 11.09], [-7.31, 9.64, 11.09], [-8.78, 1.2, 12.37], [0.0, 8.45, 12.37], [0.0, 3.62, 12.81], [-8.78, 6.02, 12.81], [-7.31, 4.82, 14.09], [-10.24, 4.82, 14.09], [0.0, 6.02, 15.37], [-8.78, 3.62, 15.37], [-8.78, 8.45, 15.81], [0.0, 1.2, 15.81], [-10.24, 0.0, 17.1], [-7.31, 0.0, 17.1], [-8.78, 1.2, 18.38], [0.0, 8.45, 18.38], [0.0, 3.62, 18.82], [-8.78, 6.02, 18.82], [-7.31, 4.82, 20.1], [-10.24, 4.82, 20.1], [-0.01, 6.01, 21.39], [-8.78, 3.64, 21.39], [-8.82, 8.03, 22.21], [-11.48, 1.13, 21.94], [-10.31, 9.37, 23.33], [-7.33, 9.29, 23.39], [-8.81, 0.77, 24.76], [-0.3, 8.42, 24.5], [-8.57, 2.39, 43.65], [-7.22, 8.4, 44.45], [-2.77, 9.24, 43.77], [-1.08, 0.49, 44.31], [-4.5, 0.73, 43.67], [-4.46, 3.17, 43.54], [-9.96, 0.84, 43.36], [-10.43, 3.23, 43.52], [-2.04, 2.68, 43.11], [-0.15, 1.81, 43.1], [-7.23, 1.19, 42.75], [-6.04, 9.15, 43.01], [-3.96, 1.94, 42.03], [-2.69, 0.22, 41.91], [-10.03, 9.2, 41.75], [-8.15, 8.29, 41.96], [-11.69, 7.94, 41.31], [-0.05, 0.72, 41.31], [-5.6, 7.97, 41.24], [-5.42, 0.73, 41.04], [-9.22, 1.26, 40.77], [-7.22, 1.85, 40.75], [-2.73, 2.53, 40.45], [-1.55, 9.07, 40.4], [-10.94, 1.93, 39.68], [-9.85, 8.54, 39.68], [-5.25, 9.09, 39.37], [-3.28, 0.02, 39.25], [-7.07, 0.66, 39.06], [-7.1, 3.08, 38.96], [-0.83, 0.68, 38.86], [-0.86, 3.07, 38.75], [-4.65, 2.41, 38.54], [-2.66, 1.86, 38.45], [-9.74, 1.33, 38.16], [-8.65, 9.14, 38.13], [-6.38, 1.86, 37.37], [-5.3, 0.02, 37.34], [-0.67, 9.13, 37.05], [-10.38, 8.59, 36.96], [-2.47, 7.92, 36.74], [-2.5, 0.67, 36.64], [-7.94, 7.91, 36.55], [-7.96, 0.69, 36.44], [-0.05, 1.35, 36.22], [-9.77, 1.9, 36.14], [-5.15, 2.44, 35.84], [-4.06, 9.09, 35.82], [-1.79, 1.9, 35.06], [-0.69, 8.55, 35.04], [-7.78, 9.09, 34.74], [-5.79, 9.65, 34.65], [-9.58, 0.66, 34.44], [-9.61, 3.08, 34.34], [-3.34, 0.68, 34.24], [-3.37, 3.07, 34.13], [-7.17, 2.41, 33.92], [-5.18, 1.86, 33.83], [-0.55, 1.33, 33.53], [-11.17, 9.14, 33.51], [-8.89, 1.86, 32.75], [-7.81, 0.02, 32.72], [-3.19, 9.13, 32.43], [-1.19, 8.59, 32.34], [-4.99, 7.92, 32.12], [-5.01, 0.67, 32.02], [-10.45, 7.91, 31.92], [-10.5, 0.71, 31.81], [-2.57, 1.34, 31.63], [-0.6, 1.9, 31.51], [-7.69, 2.45, 31.21], [-6.61, 9.07, 31.2], [-4.29, 1.91, 30.47], [-3.14, 8.48, 30.42], [-10.32, 9.14, 30.13], [-8.33, 0.09, 30.13], [-0.43, 0.64, 29.83], [-0.27, 3.03, 29.66], [-5.79, 0.63, 29.59], [-5.86, 3.06, 29.56], [-9.43, 2.69, 28.93], [-7.52, 1.8, 29.15], [-3.14, 1.15, 28.97], [-1.9, 9.07, 28.85], [-11.52, 1.85, 27.9], [-10.33, 0.15, 28.11], [-5.71, 9.18, 27.79], [-3.8, 8.35, 27.71], [-7.16, 7.76, 27.33], [-7.59, 0.49, 27.6], [-1.38, 7.83, 27.35], [-1.35, 0.63, 27.22], [-4.87, 0.99, 26.69], [-3.08, 1.78, 27.08], [-10.36, 2.62, 26.43], [-8.99, 8.63, 27.17], [-8.57, 7.21, 43.65], [-7.22, 3.58, 44.45], [-2.77, 4.42, 43.77], [-1.08, 5.31, 44.31], [-4.5, 5.55, 43.67], [-4.46, 7.99, 43.54], [-9.96, 5.66, 43.36], [-10.43, 8.05, 43.52], [-2.04, 7.5, 43.11], [-0.15, 6.63, 43.1], [-7.23, 6.01, 42.75], [-6.04, 4.32, 43.01], [-3.96, 6.76, 42.03], [-2.69, 5.05, 41.91], [-10.03, 4.38, 41.75], [-8.15, 3.47, 41.96], [-11.69, 3.12, 41.31], [-0.05, 5.54, 41.31], [-5.6, 3.15, 41.24], [-5.42, 5.55, 41.04], [-9.22, 6.08, 40.77], [-7.22, 6.68, 40.75], [-2.73, 7.35, 40.45], [-1.55, 4.25, 40.4], [-10.94, 6.75, 39.68], [-9.85, 3.72, 39.68], [-5.25, 4.27, 39.37], [-3.28, 4.84, 39.25], [-7.07, 5.48, 39.06], [-7.1, 7.9, 38.96], [-0.83, 5.5, 38.86], [-0.86, 7.89, 38.75], [-4.65, 7.23, 38.54], [-2.66, 6.68, 38.45], [-9.74, 6.15, 38.16], [-8.65, 4.32, 38.13], [-6.38, 6.68, 37.37], [-5.3, 4.84, 37.34], [-0.67, 4.31, 37.05], [-10.38, 3.76, 36.96], [-2.47, 3.1, 36.74], [-2.5, 5.5, 36.64], [-7.94, 3.09, 36.55], [-7.96, 5.52, 36.44], [-0.05, 6.17, 36.22], [-9.77, 6.72, 36.14], [-5.15, 7.26, 35.84], [-4.06, 4.27, 35.82], [-1.79, 6.72, 35.06], [-0.69, 3.73, 35.04], [-7.78, 4.27, 34.74], [-5.79, 4.82, 34.65], [-9.58, 5.48, 34.44], [-9.61, 7.9, 34.34], [-3.34, 5.5, 34.24], [-3.37, 7.89, 34.13], [-7.17, 7.23, 33.92], [-5.18, 6.68, 33.83], [-0.55, 6.15, 33.53], [-11.17, 4.32, 33.51], [-8.89, 6.68, 32.75], [-7.81, 4.84, 32.72], [-3.19, 4.31, 32.43], [-1.19, 3.76, 32.34], [-4.99, 3.1, 32.12], [-5.01, 5.5, 32.02], [-10.45, 3.09, 31.92], [-10.49, 5.53, 31.82], [-2.58, 6.17, 31.63], [-0.6, 6.72, 31.51], [-7.69, 7.26, 31.2], [-6.6, 4.26, 31.2], [-4.3, 6.74, 30.47], [-3.14, 3.66, 30.43], [-10.33, 4.32, 30.15], [-8.33, 4.9, 30.09], [-0.44, 5.46, 29.84], [-0.27, 7.85, 29.66], [-5.8, 5.46, 29.56], [-5.88, 7.88, 29.55], [-9.42, 7.53, 28.92], [-7.54, 6.62, 29.11], [-3.16, 5.98, 28.96], [-1.9, 4.23, 28.85], [-11.51, 6.67, 27.91], [-10.33, 4.98, 28.15], [-5.7, 4.35, 27.78], [-3.79, 3.52, 27.77], [-7.15, 2.93, 27.36], [-7.59, 5.33, 27.52], [-1.38, 3.01, 27.35], [-1.36, 5.45, 27.22], [-4.78, 5.69, 26.58], [-3.08, 6.58, 27.11], [-10.33, 7.35, 26.43], [-9.0, 3.79, 27.25]], "largest_force_eV_per_A": 0.077}, "run_times": ["structure search with the learned potential PET-MAD and D3 (264 atoms): 614 s on 16 vCPUs (Intel Xeon).", "r²SCAN+rVV10 potentials and edges of a bulk crystal in our DFT code, 2 runs (6 to 24 atoms): 6 to 12 s each on 16 vCPUs (AMD EPYC, Intel Xeon).", "HSE06 band edges of a bulk crystal in our DFT code (6 atoms): 11 s on 16 vCPUs (AMD EPYC).", "HSE06 band edges of a bulk crystal in our DFT code (24 atoms): 25 s on 60 vCPUs (AMD EPYC).", "r²SCAN+rVV10 relaxation of a slab in our DFT code, 3 runs (72 to 264 atoms): 62 to 638 s each on 16 vCPUs (Intel Xeon).", "r²SCAN+rVV10 single point of a slab in our DFT code, 3 runs (72 to 264 atoms): 56 to 433 s each on 16 vCPUs (Intel Xeon)."]}